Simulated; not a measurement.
{"subject": "Diffusion of Si along the (11-21)[1-100] symmetric tilt boundary of Ru (hcp)", "series": ["Solutes and the host's own atoms diffusing along the (11-21)[1-100] symmetric tilt boundary of Ru (hcp), in which the moving element changes", "Diffusion of Si along grain boundaries of Ru (hcp), in which the boundary changes", "Diffusion of Si along the (11-21)[1-100] symmetric tilt boundary of metals, in which the host changes"], "method": "Plane-wave PAW r²SCAN, at a cutoff of 450 eV, with no spin–orbit coupling, zero-point energy, tunnelling or entropy. The periodic cell has 160 sites and one defect, 9.4 Å from its images. Its size is fixed, as are the atoms at its second boundary, 12.9 Å away. The perfect crystal's cell has 96 sites, and meshes that are about as dense. A learned potential proposed the defect's forms and the hops between them, some of several atoms at once, within about 4.5 Å of the boundary. An optimiser of ours then relaxed on r²SCAN's forces the forms that might be lowest, and the forms and saddles of the lowest routes, aiming at 0.03 eV/Å, on 5 k-points and with a Gaussian smearing of 0.25 eV. Those runs had no spin. It passed by those of the host's hops that the potential, corrected by the case's DFT results, put about 0.3 eV or more under their route's top. Hops in which atoms pass from site to site in a ring round the cell were left out. Each relaxed hop was traced from end to end, in steps that move no atom by more than about 1 Å, so a short one may have no points but its ends and its top. No frequencies were calculated. Each energy is a single point on 29 k-points, with a search for lower electronic states, extrapolated from a smearing of 0.15 eV. There the program solves a few k-points and interpolates to the rest, and the search's trials take a coarser mesh. The other methods are such single points on r²SCAN's deciding structures, on 29 k-points, scaled to their own volume of Ru: PBEsol (360 eV, lengths × 0.9954) and RPBE (360 eV, lengths × 1.0116). Lengths, charges and moments are r²SCAN's. A route is a chain of hops that carries Si on without end, at least partly along the named direction, and its migration barrier is its highest point over that defect's lowest form. A guest and its vacancy or extra atom travel together, within about half the cell's width, so routes on which they part are left out. Each activation energy counts from the lowest state in its own cell, so where the boundary binds the mover it can have a higher one than the crystal and still carry more. An activation energy adds the cost of forming that defect from the lowest state of Si in the same cell, with the host's atoms taken from or given to the perfect crystal.", "known_errors": "In random cases without a gap, a second search, twice as hard and on another potential, changed the easiest direction's value by 0.03 eV on average (2% of the mean value), and by over 0.1 eV in 4 of 32, and the other direction's by 0.02 eV on average (1% of the mean value), and by over 0.1 eV in 3 of 32. In tests, mostly of metals' grain boundaries, a new search in a cell of about twice the area changed the easiest direction's value by 0.15 eV on average (8% of the mean value), and by over 0.1 eV in 7 of 12, and the other direction's by 0.13 eV on average (6% of the mean value), and by over 0.1 eV in 3 of 11. One ordered boundary or interface at 0 K isn't a real one, which is more disordered and has many routes.", "lab_check": "This sort missed its lab check, of activation energies in metals. Differences between guests in one metal were off by 0.41 eV, or 148% of their measured size. Differences between metals' self-diffusion were off by 0.50 eV, or 54% of their measured size. Most guests' measurements are of the triple product, which includes segregation, and were compared with the route's top over the guest in the perfect crystal. The median of three of our higher-energy boundaries stood for a polycrystal. Each was taken in its easiest direction, though a real polycrystal needs the harder ones too.", "clean_boundary": {"method": "r²SCAN", "crystal": "hcp", "disorientation_deg": 35.21, "energy_J_m2": 0.995, "excess_volume_A": 0.05, "work_of_separation_J_m2": 6.13, "roomiest_hole_radius_A": 1.89, "roomiest_hole_radius_in_the_bulk_A": 1.89, "repeat_in_coincidence_cells": 1, "found_by": "A search of 2,897 trials on interatomic potentials, ranked by the learned PET-MAD, varied the grains' slide, the boundary's number of atoms and its repeat, at the crystal's composition. r²SCAN relaxed the lowest candidates, and this is the lowest of those that ended soundly, or the simplest that ties with it."}, "in_the_perfect_crystal": [{"defect": "Si on a site", "searched": {"PET-MAD": {"starts": 5, "forms": 1}, "r²SCAN": {"forms": 1}}, "forms": [{"form": "A", "Si": {"neighbours_A": {"Ru": [2.64, 2.64, 2.64, 2.64, 2.64, 2.64, 2.71, 2.71, 2.71, 2.71, 2.71, 2.72]}, "next_atom_beyond_those_A": 3.78, "Voronoi_volume_A3": 13.5, "from_the_nearest_Ru_site_A": 0.0, "Bader_charge_e": 0.35}, "over_the_lowest_form_eV": {"r²SCAN": 0.0}}], "lowest_form_over_the_lowest_state_of_Si_here_eV": {"r²SCAN": 0.0, "PBEsol": 0.0, "RPBE": 0.0}}, {"defect": "Si in place of Ru, with one Ru vacancy", "searched": {"PET-MAD": {"starts": 40, "forms": 11, "paths": 30}, "r²SCAN": {"forms": 4, "paths": 2, "further_tops_looked_at": 1}}, "forms": [{"form": "A", "Si": {"neighbours_A": {"Ru": [2.61, 2.61, 2.66, 2.66, 2.66, 2.66, 2.66, 2.7, 2.7, 2.73, 2.73]}, "next_atom_beyond_those_A": 3.77, "Voronoi_volume_A3": 14.5, "from_the_nearest_Ru_site_A": 0.02, "Bader_charge_e": 0.31}, "emptiest_Ru_site_before_it_was_emptied": {"neighbours_A": {"Ru": [2.64, 2.64, 2.64, 2.64, 2.64, 2.64, 2.7, 2.7, 2.7, 2.7, 2.7, 2.7]}, "next_atom_beyond_those_A": 3.78, "Voronoi_volume_A3": 13.5}, "nearest_atom_to_that_site_now_A": 2.6, "Si_to_that_A": 2.62, "over_the_lowest_form_eV": {"r²SCAN": 0.0}}, {"form": "B", "Si": {"neighbours_A": {"Ru": [2.63, 2.63, 2.63, 2.63, 2.64, 2.64, 2.66, 2.68, 2.73, 2.74, 2.75]}, "next_atom_beyond_those_A": 3.75, "Voronoi_volume_A3": 14.5, "from_the_nearest_Ru_site_A": 0.04, "Bader_charge_e": 0.3}, "emptiest_Ru_site_before_it_was_emptied": {"neighbours_A": {"Ru": [2.64, 2.64, 2.64, 2.64, 2.64, 2.64, 2.7, 2.7, 2.7, 2.7, 2.7, 2.7]}, "next_atom_beyond_those_A": 3.78, "Voronoi_volume_A3": 13.5}, "nearest_atom_to_that_site_now_A": 2.61, "Si_to_that_A": 2.71, "over_the_lowest_form_eV": {"r²SCAN": 0.09}}], "lowest_form_over_the_lowest_state_of_Si_here_eV": {"r²SCAN": 2.53, "PBEsol": 2.74, "RPBE": 2.38}, "main_hops": [{"hop": 1, "between_forms": ["A", "A"], "atoms_that_move_A": [["Si", 2.6]], "Si_at_the_top": {"neighbours_A": {"Ru": [2.37, 2.37, 2.37, 2.37]}, "next_atom_beyond_those_A": 2.99, "Voronoi_volume_A3": 16.8, "Bader_charge_e": 0.76}, "top_over_its_two_ends_eV": {"r²SCAN": [0.66, 0.66]}, "top_over_the_lowest_form_eV": {"r²SCAN": 0.66}}, {"hop": 2, "between_forms": ["A", "B"], "atoms_that_move_A": [["Ru", 2.58]], "Ru_at_the_top": {"neighbours_A": {"Si": [2.35], "Ru": [2.42, 2.5, 2.63, 2.79, 2.83]}, "next_atom_beyond_those_A": 3.06, "Voronoi_volume_A3": 17.2, "Bader_charge_e": -0.17}, "top_over_its_two_ends_eV": {"r²SCAN": [1.79, 1.7]}, "top_over_the_lowest_form_eV": {"r²SCAN": 1.79}}], "lowest_route_in_any_direction": {"hops_in_a_repeat": 6, "repeat_A": 4.26, "highest_hop": 2, "migration_barrier_eV": {"r²SCAN": 1.79, "PBEsol": 1.88, "RPBE": 1.64}}}, {"defect": "Si as an interstitial, or on a site beside an interstitial Ru atom", "not_calculated": "The learned potential put this defect's forms, and any routes that it found, over 1 eV above another's."}], "at_the_boundary": [{"defect": "Si on a site", "searched": {"PET-MAD": {"starts": 23, "forms": 7}, "r²SCAN": {"forms": 3}}, "forms": [{"form": "A", "Si": {"height_A": 0.72, "neighbours_A": {"Ru": [2.46, 2.49, 2.52, 2.56, 2.66, 2.66, 2.67, 2.7, 2.7, 2.87, 2.98, 3.11]}, "next_atom_beyond_those_A": 3.43, "Voronoi_volume_A3": 13.4, "from_the_nearest_Ru_site_A": 0.08, "Bader_charge_e": 0.47}, "over_the_lowest_form_eV": {"r²SCAN": 0.0}}, {"form": "B", "Si": {"height_A": 0.0, "neighbours_A": {"Ru": [2.47, 2.47, 2.55, 2.56, 2.61, 2.62, 2.72, 2.72, 2.79, 2.79, 2.96, 2.97]}, "next_atom_beyond_those_A": 3.64, "Voronoi_volume_A3": 13.4, "from_the_nearest_Ru_site_A": 0.02, "Bader_charge_e": 0.44}, "over_the_lowest_form_eV": {"r²SCAN": 0.03}}], "lowest_form_over_the_lowest_state_of_Si_here_eV": {"r²SCAN": 0.0, "PBEsol": 0.0, "RPBE": 0.0}}, {"defect": "Si in place of Ru, with one Ru vacancy", "searched": {"PET-MAD": {"starts": 267, "forms": 239, "paths": 748}, "r²SCAN": {"forms": 16, "paths": 9, "further_tops_looked_at": 7}}, "forms": [{"form": "A", "Si": {"height_A": 0.65, "neighbours_A": {"Ru": [2.42, 2.47, 2.5, 2.52, 2.64, 2.66, 2.69, 2.73, 2.73, 2.94, 3.06]}, "next_atom_beyond_those_A": 3.46, "Voronoi_volume_A3": 13.8, "from_the_nearest_Ru_site_A": 0.19, "Bader_charge_e": 0.49}, "emptiest_Ru_site_before_it_was_emptied": {"height_A": 0.72, "neighbours_A": {"Ru": [2.52, 2.57, 2.61, 2.64, 2.65, 2.65, 2.66, 2.67, 2.7, 2.72, 2.99, 3.11]}, "next_atom_beyond_those_A": 3.41, "Voronoi_volume_A3": 13.7}, "nearest_atom_to_that_site_now_A": 2.33, "Si_to_that_A": 2.81, "over_the_lowest_form_eV": {"r²SCAN": 0.0}}, {"form": "B", "Si": {"height_A": 0.69, "neighbours_A": {"Ru": [2.42, 2.47, 2.5, 2.55, 2.64, 2.64, 2.67, 2.68, 2.69, 3.0, 3.0, 3.01]}, "next_atom_beyond_those_A": 3.47, "Voronoi_volume_A3": 13.3, "from_the_nearest_Ru_site_A": 0.12, "Bader_charge_e": 0.51}, "emptiest_Ru_site_before_it_was_emptied": {"height_A": 0.72, "neighbours_A": {"Ru": [2.52, 2.57, 2.61, 2.64, 2.65, 2.65, 2.66, 2.67, 2.7, 2.72, 2.99, 3.11]}, "next_atom_beyond_those_A": 3.41, "Voronoi_volume_A3": 13.7}, "nearest_atom_to_that_site_now_A": 2.26, "Si_to_that_A": 4.57, "over_the_lowest_form_eV": {"r²SCAN": 0.0}}, {"form": "C", "Si": {"height_A": 0.01, "neighbours_A": {"Ru": [2.44, 2.48, 2.52, 2.55, 2.59, 2.62, 2.69, 2.72, 2.79, 2.8, 3.04]}, "next_atom_beyond_those_A": 3.62, "Voronoi_volume_A3": 13.7, "from_the_nearest_Ru_site_A": 0.03, "Bader_charge_e": 0.45}, "emptiest_Ru_site_before_it_was_emptied": {"height_A": 1.34, "neighbours_A": {"Ru": [2.57, 2.58, 2.58, 2.63, 2.67, 2.67, 2.68, 2.69, 2.69, 2.7, 2.85, 3.11]}, "next_atom_beyond_those_A": 3.41, "Voronoi_volume_A3": 13.7}, "nearest_atom_to_that_site_now_A": 2.32, "Si_to_that_A": 2.82, "over_the_lowest_form_eV": {"r²SCAN": 0.0}}, {"form": "D", "Si": {"height_A": 0.72, "neighbours_A": {"Ru": [2.47, 2.5, 2.55, 2.58, 2.62, 2.62, 2.67, 2.68, 2.76, 2.97, 3.09]}, "next_atom_beyond_those_A": 3.41, "Voronoi_volume_A3": 14.2, "from_the_nearest_Ru_site_A": 0.05, "Bader_charge_e": 0.43}, "emptiest_Ru_site_before_it_was_emptied": {"height_A": 1.34, "neighbours_A": {"Ru": [2.57, 2.58, 2.58, 2.63, 2.67, 2.67, 2.68, 2.69, 2.69, 2.7, 2.85, 3.11]}, "next_atom_beyond_those_A": 3.41, "Voronoi_volume_A3": 13.7}, "nearest_atom_to_that_site_now_A": 2.33, "Si_to_that_A": 2.7, "over_the_lowest_form_eV": {"r²SCAN": 0.03}}, {"form": "E", "Si": {"height_A": 1.38, "neighbours_A": {"Ru": [2.45, 2.46, 2.5, 2.59, 2.62, 2.65, 2.67, 2.69, 2.78, 2.83]}, "next_atom_beyond_those_A": 3.18, "Voronoi_volume_A3": 13.8, "from_the_nearest_Ru_site_A": 0.09, "Bader_charge_e": 0.49}, "emptiest_Ru_site_before_it_was_emptied": {"height_A": 0.0, "neighbours_A": {"Ru": [2.58, 2.58, 2.61, 2.61, 2.65, 2.65, 2.71, 2.71, 2.78, 2.78, 2.85, 2.85]}, "next_atom_beyond_those_A": 3.63, "Voronoi_volume_A3": 13.7}, "nearest_atom_to_that_site_now_A": 2.38, "Si_to_that_A": 2.82, "over_the_lowest_form_eV": {"r²SCAN": 0.2}}, {"form": "F", "Si": {"height_A": 0.72, "neighbours_A": {"Ru": [2.47, 2.48, 2.52, 2.56, 2.62, 2.65, 2.66, 2.69, 2.7, 2.86, 2.89]}, "next_atom_beyond_those_A": 3.42, "Voronoi_volume_A3": 13.4, "from_the_nearest_Ru_site_A": 0.09, "Bader_charge_e": 0.44}, "emptiest_Ru_site_before_it_was_emptied": {"height_A": 1.34, "neighbours_A": {"Ru": [2.57, 2.58, 2.58, 2.63, 2.67, 2.67, 2.68, 2.69, 2.69, 2.7, 2.85, 3.11]}, "next_atom_beyond_those_A": 3.41, "Voronoi_volume_A3": 13.7}, "nearest_atom_to_that_site_now_A": 2.42, "Si_to_that_A": 3.08, "over_the_lowest_form_eV": {"r²SCAN": 0.31}}, {"form": "G", "Si": {"height_A": 0.7, "neighbours_A": {"Ru": [2.47, 2.47, 2.51, 2.6, 2.62, 2.64, 2.69, 2.77, 2.8, 2.95, 3.04]}, "next_atom_beyond_those_A": 3.38, "Voronoi_volume_A3": 14.3, "from_the_nearest_Ru_site_A": 0.07, "Bader_charge_e": 0.45}, "emptiest_Ru_site_before_it_was_emptied": {"height_A": 0.0, "neighbours_A": {"Ru": [2.58, 2.58, 2.61, 2.61, 2.65, 2.65, 2.71, 2.71, 2.78, 2.78, 2.85, 2.85]}, "next_atom_beyond_those_A": 3.63, "Voronoi_volume_A3": 13.7}, "nearest_atom_to_that_site_now_A": 2.48, "Si_to_that_A": 2.66, "over_the_lowest_form_eV": {"r²SCAN": 0.32}}, {"form": "H", "Si": {"height_A": 1.4, "neighbours_A": {"Ru": [2.47, 2.51, 2.54, 2.56, 2.61, 2.63, 2.65, 2.69, 2.72, 2.73, 2.98, 3.23]}, "next_atom_beyond_those_A": 3.63, "Voronoi_volume_A3": 13.3, "from_the_nearest_Ru_site_A": 0.1, "Bader_charge_e": 0.45}, "emptiest_Ru_site_before_it_was_emptied": {"height_A": 0.72, "neighbours_A": {"Ru": [2.52, 2.57, 2.61, 2.64, 2.65, 2.65, 2.66, 2.67, 2.7, 2.72, 2.99, 3.11]}, "next_atom_beyond_those_A": 3.41, "Voronoi_volume_A3": 13.7}, "nearest_atom_to_that_site_now_A": 2.44, "Si_to_that_A": 3.38, "over_the_lowest_form_eV": {"r²SCAN": 0.33}}], "lowest_form_over_the_lowest_state_of_Si_here_eV": {"r²SCAN": 1.68, "PBEsol": 1.88, "RPBE": 1.6}, "main_hops": [{"hop": 1, "between_forms": ["A", "A"], "atoms_that_move_A": [["Si", 2.63]], "Si_at_the_top": {"height_A": 0.0, "neighbours_A": {"Ru": [2.33, 2.33, 2.34, 2.34, 2.36]}, "next_atom_beyond_those_A": 3.14, "Voronoi_volume_A3": 15.7, "Bader_charge_e": 0.81}, "top_over_its_two_ends_eV": {"r²SCAN": [1.06, 1.06]}, "top_over_the_lowest_form_eV": {"r²SCAN": 1.06}}, {"hop": 2, "between_forms": ["C", "E"], "atoms_that_move_A": [["Si", 2.79]], "Si_at_the_top": {"height_A": 0.67, "neighbours_A": {"Ru": [2.29, 2.29, 2.36, 2.37, 2.42]}, "next_atom_beyond_those_A": 3.06, "Voronoi_volume_A3": 15.8, "Bader_charge_e": 0.85}, "top_over_its_two_ends_eV": {"r²SCAN": [1.24, 1.04]}, "top_over_the_lowest_form_eV": {"r²SCAN": 1.25}}, {"hop": 3, "between_forms": ["F", "G"], "atoms_that_move_A": [["Ru", 2.41]], "Ru_at_the_top": {"height_A": 0.65, "neighbours_A": {"Ru": [2.48, 2.53, 2.54, 2.78, 2.87, 2.92, 3.02, 3.13], "Si": [2.63]}, "next_atom_beyond_those_A": 3.21, "Voronoi_volume_A3": 17.2, "Bader_charge_e": 0.04}, "top_over_its_two_ends_eV": {"r²SCAN": [1.08, 1.07]}, "top_over_the_lowest_form_eV": {"r²SCAN": 1.39}}, {"hop": 4, "between_forms": ["E", "H"], "atoms_that_move_A": [["Ru", 2.44]], "Ru_at_the_top": {"height_A": 0.31, "neighbours_A": {"Ru": [2.38, 2.5, 2.5, 2.58, 2.96, 2.98], "Si": [2.78]}, "next_atom_beyond_those_A": 3.13, "Voronoi_volume_A3": 16.9, "Bader_charge_e": 0.05}, "top_over_its_two_ends_eV": {"r²SCAN": [1.25, 1.12]}, "top_over_the_lowest_form_eV": {"r²SCAN": 1.46}}], "lowest_route_along_[1-100]": {"hops_in_a_repeat": 8, "repeat_A": {"[1-100]": 4.68, "[11-2-6]": 0.0}, "highest_hop": 3, "migration_barrier_eV": {"r²SCAN": 1.39, "PBEsol": 1.39, "RPBE": 1.27}}, "lowest_route_along_[11-2-6]": {"hops_in_a_repeat": 10, "repeat_A": {"[1-100]": 2.34, "[11-2-6]": 4.47}, "highest_hop": 4, "migration_barrier_eV": {"r²SCAN": 1.46, "PBEsol": 1.49, "RPBE": 1.33}}}, {"defect": "Si as an interstitial, or on a site beside an interstitial Ru atom", "not_calculated": "The learned potential put this defect's forms, and any routes that it found, over 1 eV above another's."}], "result": {"in the perfect crystal": {"carried_in_r²SCAN_by": "Si in place of Ru, with one Ru vacancy", "activation_energy_eV": {"r²SCAN": 4.32, "PBEsol": 4.62, "RPBE": 4.01}}, "along [1-100]": {"carried_in_r²SCAN_by": "Si in place of Ru, with one Ru vacancy", "activation_energy_eV": {"r²SCAN": 3.07, "PBEsol": 3.27, "RPBE": 2.87}}, "along [11-2-6]": {"carried_in_r²SCAN_by": "Si in place of Ru, with one Ru vacancy", "activation_energy_eV": {"r²SCAN": 3.14, "PBEsol": 3.37, "RPBE": 2.93}}, "segregation_energy_eV_negative_if_bound": {"r²SCAN": -0.75, "PBEsol": -0.77, "RPBE": -0.71}, "easiest_top_over_the_lowest_state_in_the_perfect_crystal_eV": {"r²SCAN": 2.32, "PBEsol": 2.5, "RPBE": 2.15}, "easiest_direction_less_the_perfect_crystal_eV": {"r²SCAN": -1.25, "PBEsol": -1.35, "RPBE": -1.15}, "agreement": "The methods agree on the sign. In r²SCAN, PBEsol and RPBE the activation energy is lower along the boundary. They span 0.20 eV, or 15% of the largest.", "with_the_segregation_energy_counted": {"about": "That difference plus the segregation energy is the change in the activation energy of the flux of Si, while it's dilute and in equilibrium with the perfect crystal. A strongly bound one soon fills its sites, and then gains less.", "easiest_direction_less_the_perfect_crystal_eV": {"r²SCAN": -2.0, "PBEsol": -2.12, "RPBE": -1.86}, "agreement": "The methods agree on the sign. In r²SCAN, PBEsol and RPBE that flux has a lower activation energy along the boundary. They span 0.26 eV, or 12% of the largest."}, "log10_rates": {"about": "The common logarithm of (kT/h) exp(−E/kT), per second, with that activation energy as E. The prefactor is assumed, and entropies and correlation are left out, so it may be off by a few powers of ten.", "at_100_C": {"easiest direction": {"r²SCAN": -28.6, "PBEsol": -31.3, "RPBE": -25.9, "spread": 5.4}, "perfect crystal": {"r²SCAN": -45.5, "PBEsol": -49.5, "RPBE": -41.3, "spread": 8.2}}, "at_400_C": {"easiest direction": {"r²SCAN": -9.8, "PBEsol": -11.3, "RPBE": -8.3, "spread": 3.0}, "perfect crystal": {"r²SCAN": -19.2, "PBEsol": -21.4, "RPBE": -16.9, "spread": 4.5}}}}, "structures": {"of": "Si in place of Ru, with one Ru vacancy, at the boundary, relaxed in r²SCAN", "cell_A": [[9.3673, 0.0, 0.0], [-4.6836, 8.9433, 0.0], [0.0, 0.0, 25.8807]], "boundary_at_z_A": 12.94, "symbols": "Ru Ru Ru Ru Ru Ru Ru Ru Ru Ru Ru Ru Ru Ru Ru Ru Ru Ru Ru Ru Ru Ru Ru Ru Ru Ru Ru Ru Ru Ru Ru Ru Ru Ru Ru Ru Ru Ru Ru Ru Ru Ru Ru Ru Ru Ru Ru Ru Ru Ru Ru Ru Ru Ru Ru Ru Ru Ru Ru Ru Ru Ru Ru Ru Ru Ru Ru Ru Ru Ru Ru Ru Ru Ru Ru Ru Ru Ru Ru Ru Ru Ru Ru Ru Ru Ru Ru Ru Ru Ru Ru Ru Ru Ru Ru Ru Ru Ru Ru Ru Ru Ru Ru Ru Ru Ru Ru Ru Ru Ru Ru Ru Ru Ru Ru Ru Ru Ru Ru Ru Ru Ru Ru Ru Ru Ru Ru Ru Ru Ru Ru Ru Ru Ru Ru Ru Ru Ru Ru Ru Ru Ru Ru Ru Ru Ru Ru Ru Ru Ru Ru Ru Ru Ru Ru Ru Ru Ru Si", "lowest_form_A": [[2.34, 2.52, 0.0], [1.03, 0.38, 0.72], [0.16, 2.82, 1.34], [3.35, 0.81, 1.94], [1.33, 0.81, 23.94], [-0.16, 2.82, 24.54], [3.65, 0.38, 25.16], [0.0, 6.99, 0.0], [-1.31, 4.85, 0.72], [-2.18, 7.29, 1.34], [1.01, 5.28, 1.94], [-1.01, 5.28, 23.94], [-2.5, 7.29, 24.54], [1.31, 4.85, 25.16], [7.02, 2.52, 0.0], [5.72, 0.38, 0.72], [4.84, 2.82, 1.34], [8.03, 0.81, 1.94], [6.02, 0.81, 23.94], [4.53, 2.82, 24.54], [8.33, 0.38, 25.16], [4.68, 6.99, 0.0], [3.38, 4.85, 0.72], [2.5, 7.29, 1.34], [5.69, 5.28, 1.94], [3.68, 5.28, 23.94], [2.18, 7.29, 24.54], [5.99, 4.85, 25.16], [2.49, 3.23, 2.61], [0.96, 1.21, 3.26], [0.17, 3.66, 3.89], [3.29, 1.63, 4.55], [2.5, 4.08, 5.2], [0.94, 2.05, 5.84], [2.5, 0.02, 6.48], [3.27, 2.46, 7.12], [0.15, 0.43, 7.77], [0.91, 2.88, 8.44], [2.48, 0.84, 9.07], [-1.42, 3.3, 9.71], [0.11, 1.26, 10.36], [0.94, 3.69, 10.99], [2.44, 1.7, 11.61], [0.05, 2.01, 12.97], [2.21, 1.67, 14.22], [-0.92, 3.65, 14.88], [-0.12, 1.22, 15.54], [1.43, 3.24, 16.17], [2.2, 0.79, 16.81], [-0.92, 2.83, 17.46], [-0.15, 0.38, 18.11], [1.41, 2.42, 18.73], [2.19, -0.02, 19.39], [-0.94, 2.01, 20.04], [2.18, 4.05, 20.68], [1.39, 1.61, 21.33], [-0.17, 3.64, 21.99], [3.72, 1.19, 22.62], [2.19, 3.22, 23.27], [0.15, 7.7, 2.61], [-1.38, 5.68, 3.26], [-2.17, 8.14, 3.89], [0.95, 6.1, 4.55], [0.16, 8.55, 5.2], [-1.4, 6.52, 5.84], [0.15, 4.49, 6.48], [0.93, 6.93, 7.12], [-2.2, 4.9, 7.76], [-1.42, 7.34, 8.43], [0.14, 5.32, 9.06], [-3.76, 7.77, 9.7], [-2.25, 5.72, 10.37], [-1.38, 8.14, 11.02], [0.11, 6.15, 11.63], [-3.68, 8.57, 12.2], [-2.34, 6.44, 12.92], [-0.98, 8.54, 13.69], [-0.07, 6.05, 14.24], [-3.32, 8.1, 14.86], [-2.47, 5.68, 15.51], [-0.92, 7.69, 16.16], [-0.14, 5.25, 16.81], [-3.27, 7.29, 17.45], [-2.49, 4.86, 18.1], [-0.94, 6.88, 18.76], [-0.15, 4.45, 19.4], [-3.28, 6.49, 20.03], [-0.16, 8.52, 20.68], [-0.95, 6.08, 21.33], [-2.52, 8.11, 21.99], [1.38, 5.66, 22.62], [-0.15, 7.69, 23.27], [7.17, 3.23, 2.61], [5.64, 1.21, 3.26], [4.86, 3.66, 3.89], [7.97, 1.63, 4.55], [7.19, 4.08, 5.2], [5.62, 2.05, 5.84], [7.18, 0.02, 6.48], [7.95, 2.46, 7.14], [4.83, 0.42, 7.77], [5.6, 2.88, 8.42], [7.17, 0.85, 9.08], [3.27, 3.3, 9.73], [4.8, 1.25, 10.33], [5.5, 3.69, 10.97], [7.12, 1.78, 11.68], [3.24, 4.1, 12.36], [4.65, 1.94, 12.95], [6.15, 4.01, 13.54], [6.92, 1.6, 14.27], [3.78, 3.62, 14.91], [4.57, 1.2, 15.56], [6.11, 3.24, 16.13], [6.88, 0.79, 16.82], [3.77, 2.82, 17.47], [4.54, 0.37, 18.12], [6.09, 2.42, 18.76], [6.87, -0.02, 19.4], [3.74, 2.01, 20.04], [6.87, 4.05, 20.68], [6.08, 1.61, 21.33], [4.51, 3.64, 21.99], [8.41, 1.19, 22.62], [6.88, 3.22, 23.27], [4.83, 7.7, 2.61], [3.3, 5.68, 3.25], [2.52, 8.13, 3.89], [5.63, 6.11, 4.55], [4.84, 8.55, 5.2], [3.28, 6.52, 5.85], [4.83, 4.49, 6.48], [5.62, 6.93, 7.11], [2.48, 4.9, 7.77], [3.26, 7.34, 8.43], [4.82, 5.32, 9.05], [0.93, 7.77, 9.71], [2.45, 5.73, 10.37], [3.31, 8.16, 11.03], [4.78, 6.13, 11.62], [1.01, 8.62, 12.2], [2.3, 6.45, 12.98], [3.7, 8.54, 13.68], [4.57, 6.03, 14.23], [1.37, 8.09, 14.88], [2.22, 5.66, 15.48], [3.75, 7.7, 16.17], [4.55, 5.26, 16.82], [1.42, 7.28, 17.45], [2.2, 4.86, 18.12], [3.75, 6.88, 18.76], [4.53, 4.45, 19.4], [1.4, 6.49, 20.04], [4.52, 8.52, 20.68], [3.73, 6.08, 21.33], [2.17, 8.12, 21.99], [6.06, 5.66, 22.62], [4.54, 7.69, 23.27], [-1.14, 4.12, 12.29]], "top_of_the_easiest_route_A": [[2.34, 2.52, 0.0], [1.03, 0.38, 0.72], [0.16, 2.82, 1.34], [3.35, 0.81, 1.94], [1.33, 0.81, 23.94], [-0.16, 2.82, 24.54], [3.65, 0.38, 25.16], [0.0, 6.99, 0.0], [-1.31, 4.85, 0.72], [-2.18, 7.29, 1.34], [1.01, 5.28, 1.94], [-1.01, 5.28, 23.94], [-2.5, 7.29, 24.54], [1.31, 4.85, 25.16], [7.02, 2.52, 0.0], [5.72, 0.38, 0.72], [4.84, 2.82, 1.34], [8.03, 0.81, 1.94], [6.02, 0.81, 23.94], [4.53, 2.82, 24.54], [8.33, 0.38, 25.16], [4.68, 6.99, 0.0], [3.38, 4.85, 0.72], [2.5, 7.29, 1.34], [5.69, 5.28, 1.94], [3.68, 5.28, 23.94], [2.18, 7.29, 24.54], [5.99, 4.85, 25.16], [2.5, 3.22, 2.61], [0.98, 1.19, 3.26], [0.2, 3.64, 3.9], [3.32, 1.6, 4.55], [2.54, 4.04, 5.2], [0.98, 2.0, 5.84], [2.54, -0.03, 6.48], [3.33, 2.4, 7.12], [0.21, 0.37, 7.77], [0.99, 2.8, 8.42], [2.55, 0.76, 9.08], [-1.34, 3.2, 9.7], [0.21, 1.16, 10.37], [1.03, 3.6, 10.99], [2.54, 1.55, 11.65], [-0.01, 2.02, 12.92], [1.19, 4.33, 13.69], [2.13, 1.82, 14.29], [-1.03, 3.74, 14.86], [-0.16, 1.3, 15.52], [1.35, 3.35, 16.2], [2.14, 0.86, 16.8], [-0.99, 2.89, 17.44], [-0.21, 0.45, 18.12], [1.36, 2.47, 18.76], [2.14, 0.03, 19.4], [-0.99, 2.07, 20.04], [2.14, 4.09, 20.68], [1.36, 1.64, 21.33], [-0.2, 3.67, 21.99], [3.71, 1.21, 22.63], [2.18, 3.24, 23.27], [0.16, 7.69, 2.61], [-1.36, 5.66, 3.26], [-2.15, 8.11, 3.89], [0.98, 6.07, 4.55], [0.2, 8.51, 5.2], [-1.36, 6.47, 5.85], [0.2, 4.44, 6.48], [0.99, 6.87, 7.12], [-2.13, 4.85, 7.8], [-1.34, 7.28, 8.41], [0.22, 5.24, 9.07], [-3.69, 7.68, 9.73], [-2.13, 5.66, 10.38], [-1.31, 8.04, 11.06], [0.26, 6.02, 11.58], [-3.61, 8.48, 12.29], [-1.17, 6.22, 13.6], [-1.17, 8.75, 13.57], [-3.36, 8.2, 14.87], [-2.6, 5.73, 15.63], [-1.0, 7.74, 16.08], [-0.21, 5.34, 16.82], [-3.34, 7.38, 17.48], [-2.56, 4.91, 18.11], [-0.99, 6.95, 18.75], [-0.21, 4.51, 19.37], [-3.33, 6.53, 20.04], [-0.2, 8.56, 20.68], [-0.98, 6.11, 21.33], [-2.54, 8.14, 21.99], [1.36, 5.68, 22.62], [-0.16, 7.71, 23.27], [7.18, 3.22, 2.61], [5.66, 1.19, 3.26], [4.88, 3.64, 3.89], [8.0, 1.6, 4.55], [7.22, 4.04, 5.2], [5.67, 2.0, 5.84], [7.22, -0.03, 6.48], [8.01, 2.41, 7.13], [4.89, 0.36, 7.76], [5.67, 2.8, 8.42], [7.24, 0.77, 9.06], [3.35, 3.21, 9.73], [4.86, 1.18, 10.35], [5.67, 3.61, 10.97], [7.18, 1.56, 11.65], [3.34, 4.04, 12.26], [4.8, 2.01, 12.89], [6.1, 4.26, 13.55], [6.86, 1.73, 14.31], [3.71, 3.72, 14.87], [4.5, 1.28, 15.51], [6.01, 3.31, 16.18], [6.79, 0.84, 16.79], [3.7, 2.88, 17.46], [4.47, 0.43, 18.09], [6.04, 2.46, 18.75], [6.82, 0.03, 19.4], [3.7, 2.06, 20.03], [6.82, 4.08, 20.69], [6.05, 1.64, 21.33], [4.49, 3.67, 21.98], [8.39, 1.22, 22.63], [6.86, 3.24, 23.27], [4.84, 7.69, 2.61], [3.32, 5.66, 3.25], [2.54, 8.11, 3.89], [5.66, 6.07, 4.55], [4.88, 8.51, 5.2], [3.33, 6.48, 5.84], [4.89, 4.44, 6.49], [5.68, 6.88, 7.12], [2.55, 4.84, 7.77], [3.34, 7.28, 8.41], [4.9, 5.25, 9.06], [1.0, 7.69, 9.7], [2.58, 5.66, 10.35], [3.37, 8.09, 10.99], [4.88, 6.05, 11.66], [1.03, 8.51, 12.27], [2.47, 6.45, 12.88], [3.59, 8.64, 13.63], [4.48, 6.18, 14.31], [1.27, 8.13, 14.85], [2.17, 5.77, 15.55], [3.68, 7.81, 16.18], [4.46, 5.34, 16.81], [1.34, 7.35, 17.46], [2.14, 4.92, 18.13], [3.69, 6.95, 18.77], [4.48, 4.5, 19.41], [1.35, 6.54, 20.04], [4.48, 8.56, 20.68], [3.7, 6.12, 21.34], [2.14, 8.14, 21.99], [6.05, 5.68, 22.63], [4.52, 7.71, 23.27], [-1.23, 4.02, 12.16]]}, "run_times": ["search for forms and paths on the learned potential PET-MAD, 12 runs (95 to 160 atoms): 2 to 2,188 s each on 8 vCPUs (AMD EPYC, Intel Xeon).", "search for forms and paths on the learned potential PET-MAD, 2 runs (159 to 161 atoms): 2,941 to 8,715 s each on 16 vCPUs (AMD EPYC).", "r²SCAN relaxations of forms, paths and saddles in the DFT code, 28 runs (159 to 160 atoms): 259 to 1,427 s each on 16 vCPUs (AMD EPYC, AMD EPYC 9755, Intel Xeon, Intel Xeon 6975P-C, Intel Xeon Platinum 8259CL).", "r²SCAN single point, with a search for lower electronic states, in the DFT code, 15 runs (159 to 160 atoms): 58 to 84 s each on one H100.", "PBEsol stresses of the perfect crystal, for its lattice, in the DFT code (2 atoms): 13 s on 16 vCPUs (AMD EPYC).", "PBEsol single point, with a search for lower electronic states, in the DFT code, 6 runs (159 to 160 atoms): 26 to 28 s each on one H100.", "RPBE stresses of the perfect crystal, for its lattice, in the DFT code (2 atoms): 13 s on 16 vCPUs (AMD EPYC).", "RPBE single point, with a search for lower electronic states, in the DFT code, 7 runs (159 to 160 atoms): 28 to 30 s each on one H100.", "PBEsol single point, with a search for lower electronic states, in the DFT code (160 atoms): 29 s on one H200.", "r²SCAN relaxations of forms, paths and saddles in the DFT code, 6 runs (95 to 96 atoms): 190 to 654 s each on 8 vCPUs (AMD EPYC 9755, Intel Xeon 6975P-C).", "r²SCAN single point, with a search for lower electronic states, in the DFT code, 6 runs (95 to 96 atoms): 676 to 1,198 s each on 8 vCPUs (AMD EPYC, AMD EPYC 9755, Intel Xeon 6975P-C).", "PBEsol single point, with a search for lower electronic states, in the DFT code, 4 runs (95 to 96 atoms): 238 to 404 s each on 8 vCPUs (AMD EPYC, AMD EPYC 9755).", "RPBE single point, with a search for lower electronic states, in the DFT code, 4 runs (95 to 96 atoms): 251 to 828 s each on 8 vCPUs (AMD EPYC, AMD EPYC 9755, Intel Xeon Platinum 8488C)."]}